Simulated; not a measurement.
{"series": "Single impacts of Ar at 50 eV on bare TiN(100), at 75° from the normal", "what_changes": "the aim, and with it the azimuth", "about": "These values are gathered from the members' own records, and the series may have further members that aren't given here. A pair of members is compared in the methods that have both. The methods disagree on it if two put it in opposite orders, each by more than any stated margin, and it's otherwise too close to tell if one is within that margin. Signs are counted likewise. A percentage is null where the mean size is within the margin. Agreement between methods doesn't show that they're right.", "quantities": [{"quantity": "the share of its energy that the projectile takes away, in %", "methods_and_checks": ["Each value is from one trajectory of a neutral atom into a slab at rest, by Born–Oppenheimer dynamics in VASP in the functional that is named. It hasn't been checked against measurements. The periodic cells are small, which can change what leaves and the damage. Such cells were tested against much larger ones with Ar, on a learned potential. Where either cell lost an atom off its top, both lost as many in about 70%. The counts of broken bonds differed by 28% of their mean. Bonds are judged by distance."], "members": [{"member": "point 1 of an evenly scattered sequence", "note": "In r²SCAN: The Ar is reflected, and keeps 45.44 eV (90.9% of its energy). Nothing else leaves within 213 fs. No bond is left broken or new.", "r²SCAN": 90.9}, {"member": "point 2 of an evenly scattered sequence", "note": "In r²SCAN: The Ar is reflected, and keeps 43.74 eV (87.5% of its energy). Nothing else leaves within 214 fs. No bond is left broken or new.", "r²SCAN": 87.5}]}, {"quantity": "the projectile's greatest depth beneath the host's highest atom, in Å", "methods_and_checks": ["Each value is from one trajectory of a neutral atom into a slab at rest, by Born–Oppenheimer dynamics in VASP in the functional that is named. It hasn't been checked against measurements."], "members": [{"member": "point 1 of an evenly scattered sequence", "r²SCAN": -1.76}, {"member": "point 2 of an evenly scattered sequence", "r²SCAN": -1.74}]}, {"quantity": "the greatest kinetic energy of any of the slab's atoms, in eV", "methods_and_checks": ["Each value is from one trajectory of a neutral atom into a slab at rest, by Born–Oppenheimer dynamics in VASP in the functional that is named. It hasn't been checked against measurements."], "members": [{"member": "point 1 of an evenly scattered sequence", "r²SCAN": 1.58}, {"member": "point 2 of an evenly scattered sequence", "r²SCAN": 2.16}]}, {"quantity": "the potential energy at the step with the greatest force on the projectile, in eV", "methods_and_checks": ["Single points in VASP on structures from one r²SCAN trajectory for each member, counted from the slab at rest and the projectile far away. All the methods share those structures, and what an impact leaves is partly chance, so their agreement doesn't make a jump between members a trend. No such energy has been checked against a measurement."], "members": [{"member": "point 1 of an evenly scattered sequence", "r²SCAN": 3.57, "r²SCAN+rVV10": 3.4, "PBEsol": 3.24, "RPBE": 3.94}, {"member": "point 2 of an evenly scattered sequence", "r²SCAN": 5.03, "r²SCAN+rVV10": 4.85, "PBEsol": 4.59, "RPBE": 5.5}], "agreement": {"margin": 0.2, "all methods": {"on_each_member's_sign": {"agree": 2, "disagree": 0}, "on_each_pair's_order": {"agree": 1, "disagree": 0}}, "r²SCAN+rVV10 against r²SCAN": {"on_each_member's_sign": {"agree": 2, "disagree": 0}, "on_each_pair's_order": {"agree": 1, "disagree": 0}, "mean_difference": -0.175, "mean_absolute_difference_as_percent_of_the_mean_size": 4.1, "mean_absolute_difference_in_changes_between_members_as_percent_of_their_mean_size": 0.7}, "PBEsol against r²SCAN": {"on_each_member's_sign": {"agree": 2, "disagree": 0}, "on_each_pair's_order": {"agree": 1, "disagree": 0}, "mean_difference": -0.385, "mean_absolute_difference_as_percent_of_the_mean_size": 9.0, "mean_absolute_difference_in_changes_between_members_as_percent_of_their_mean_size": 7.5}, "RPBE against r²SCAN": {"on_each_member's_sign": {"agree": 2, "disagree": 0}, "on_each_pair's_order": {"agree": 1, "disagree": 0}, "mean_difference": 0.42, "mean_absolute_difference_as_percent_of_the_mean_size": 9.8, "mean_absolute_difference_in_changes_between_members_as_percent_of_their_mean_size": 6.8}}}]}